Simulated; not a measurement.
{"series": "Defects on a site of O in α-Al2O3, at the charge 0", "what_changes": "the guest", "about": "These values are gathered from the members' own records, and the series may have further members that aren't given here. A pair of members is compared in the methods that have both. The methods disagree on it if two put it in opposite orders, each by more than any stated margin, and it's otherwise too close to tell if one is within that margin. Signs are counted likewise. A percentage is null where the mean size is within the margin. Agreement between methods doesn't show that they're right.", "quantities": [{"quantity": "the relaxation volume, in Å³", "methods_and_checks": ["Plane-wave PAW DFT, from supercells' stresses, with each method on its own lattice. Against measurements, and as a share of their mean size, HSE06 missed the volumes of 12 dopants in Si, Ge, GaAs and diamond by 20% on average, the pressure shifts of 16 levels in Si, Ge, GaAs and InP by 19%, and the traceless dipoles of 6 defects in Si and diamond by 26%, with every clear sign right. Most of those levels' shifts are largely the band's own. No other host was checked, and so no oxide or nitride."], "members": [{"member": "As on a site of O", "HSE06": 19.6, "DD-r²SCAN": 19.3, "r²SCAN": 19.8}, {"member": "C on a site of O", "HSE06": 5.4, "DD-r²SCAN": 5.4, "r²SCAN": 5.4}, {"member": "N on a site of O", "HSE06": 2.3, "DD-r²SCAN": 2.4, "r²SCAN": 2.3}, {"member": "P on a site of O", "HSE06": 16.5, "DD-r²SCAN": 16.3, "r²SCAN": 16.7}, {"member": "S on a site of O", "HSE06": 13.7, "DD-r²SCAN": 13.6, "r²SCAN": 13.9}, {"member": "Se on a site of O", "HSE06": 18.3, "DD-r²SCAN": 18.1, "r²SCAN": 18.5}, {"member": "Te on a site of O", "HSE06": 28.1, "DD-r²SCAN": 27.8, "r²SCAN": 28.7}, {"member": "a vacancy of O", "HSE06": -1.1, "DD-r²SCAN": -1.0, "r²SCAN": -1.0}], "agreement": {"margin": 0.7, "all methods": {"on_each_member's_sign": {"agree": 8, "disagree": 0}, "on_each_pair's_order": {"agree": 28, "disagree": 0}}, "DD-r²SCAN against HSE06": {"on_each_member's_sign": {"agree": 8, "disagree": 0}, "on_each_pair's_order": {"agree": 28, "disagree": 0}, "mean_difference": -0.112, "mean_absolute_difference_as_percent_of_the_mean_size": 1.2, "mean_absolute_difference_in_changes_between_members_as_percent_of_their_mean_size": 1.7}, "r²SCAN against HSE06": {"on_each_member's_sign": {"agree": 8, "disagree": 0}, "on_each_pair's_order": {"agree": 28, "disagree": 0}, "mean_difference": 0.187, "mean_absolute_difference_as_percent_of_the_mean_size": 1.4, "mean_absolute_difference_in_changes_between_members_as_percent_of_their_mean_size": 1.7}}}]}